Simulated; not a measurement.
{"formula": "Ca2Ni5C3", "space_group": "P4/mbm", "property": "plasma frequency and Fermi velocity", "method": {"name": "r²SCAN", "program": "The DFT code and BoltzTraP2 26.3.1", "known_error": "In our tests on 28 metals, its plasma frequencies missed the measured ones by 13% in the median and were mostly too high, most of all in the magnets Fe and FeSn, at 1.7 and 2.6 times the measured."}, "notes": ["BoltzTraP2 interpolated the bands from 215 irreducible k-points. The sums over the Fermi surface are at 300 K, without spin–orbit coupling. The plasma frequency is Drude's, unscreened. All electrons are taken to have one mean free path λ, which isn't calculated. Correlations that make electrons heavier are left out."], "values": {"plasma_frequency_eV": 3.03, "rms_fermi_velocity_1e5_m_per_s": 2.73, "resistivity_times_mean_free_path_1e-16_ohm_m2": 15.7, "lowest_plasma_frequency_eV": 2.94, "highest_plasma_frequency_eV": 3.2, "resistivity_times_mean_free_path_along_best_axis_1e-16_ohm_m2": 12.9, "resistivity_times_mean_free_path_along_worst_axis_1e-16_ohm_m2": 17.5}, "structure": {"cell": {"a": 8.157, "c": 3.879}, "sites": [["Ca", "4g", 0.1545, 0.6545, 0], ["Ni", "2a", 0, 0, 0], ["Ni", "8j", 0.0786, 0.212, 0.5], ["C", "2b", 0, 0, 0.5], ["C", "4h", 0.4421, 0.9421, 0.5]], "relaxed_in": "r²SCAN", "starting_structure": "a guess, made by putting other elements into another crystal's structure, and relaxing or resizing it with learned potentials"}, "ground_state": {"method": "r²SCAN", "program": "dft", "energy_above_hull_meV_per_atom": 7, "magnetic_order": "none"}, "notes_on_the_results": {"notes": ["The plasma frequency is 2.94 eV in the ab plane and 3.20 along c, with a root mean square of 3.03. On their own k-mesh, these sums have 0.61 states per eV and atom at the Fermi level.", "The resistivity times λ is 17.5 × 10⁻¹⁶ Ω m² in the ab plane and 12.9 along c, with a harmonic mean of 15.7."]}, "run_times": {"this_property": ["r²SCAN single point with band energies, 5 runs (20 atoms, 180 k-points): from 12 s (bands at 42 k-points) to 56 s (bands at 320 k-points) on 16 vCPUs (AMD EPYC), summing to 2.6 min.", "BoltzTraP2, band interpolation and Boltzmann transport, 3 runs (20 atoms, 9 bands): from 2 s (42 irreducible k-points) to 3 s (215 irreducible k-points) on 4 vCPUs (AMD EPYC), summing to 7 s.", "Together these used 42 vCPU-minutes."]}}